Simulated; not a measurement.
{"film": "amorphous In–Sn oxide (In:Sn = 1:1)", "defect": "an oxygen vacancy", "series": "Oxygen vacancies in amorphous In–Sn oxide (In:Sn = 1:1), from site to site", "method": "Plane-wave PAW DFT in our DFT code, at the one k-point (¼, ¼, ¼) and at the film's own fixed lattice. r²SCAN found the structures, with the middle of a smooth cutoff at 330 eV in the searches and then at 540 eV. HSE06, DD-PBE0 and HISS are single points at those structures, at 510 eV. DD-PBE0 has 1/ε∞ = 0.252 of exact exchange, by the film's calculated ε∞, and HISS is a double range-separated hybrid. An even number of electrons was relaxed without spin, and then tested for a lower magnetic state in r²SCAN, but in the hybrids only at saddles with a narrow gap. \"HSE06, relaxed\" is no single point, but has each structure converged again in HSE06. At each charge DFT relaxed starting structures about the site, and for a full shell that stayed there a learned potential proposed more. The lowest form at the site was taken, which needn't be the lowest in the cell. Where hops were searched, it then settled, step by step, into any lower minimum that it reaches with its electrons kept, either over less than 0.2 eV or, if that minimum is no hop away, by a way no higher than its lowest hop. Values are for the settled form unless they say otherwise. A vacancy lies at that O site of the perfect film which is left over when all O are matched to those by the least movement, so it can move while trapped electrons stay on some of the same metals. An ionised one often settles at another site, and its main level then includes that move. Annealing, which wasn't done, would let an ionised one find lower sites and the glass close up further about it, and so raise its levels. Where no other start held two electrons, some moved metals or an O by 1 to 3 Å to make room for them, and how fast such a form arises is unknown. A hop moves an O or H by over 1.5 Å to another site, or changes what an H is bonded to. It keeps any trapped electrons at every minimum and saddle on its way, and in r²SCAN has a barrier back of at least 0.15 eV. Its barrier is r²SCAN's highest saddle over the start, with no zero-point energy or correction for images. Where it has several, those within 0.1 eV of that one were tested too, and some lower ones, as where its prefactor is large. Its rate adds the waiting time over any of them that lengthens the wait by a quarter or more in some method. An untested one may still be the slowest. A rate is along that one way, and counts no time in any minimum but the start. A hop's end may fall further. A single hop may be undone, so these aren't the activation energies of diffusion. Climbing-image nudged elastic bands (NEBs) ran towards the likeliest neighbouring minima. A saddle was sought at each hump, and any that converged was relaxed down both sides, until saddles, or NEBs with no hump, joined the two ends, or a few rounds had run. The lowest hops found are given, with each sort of end in turn. Rates are from harmonic transition-state theory with quantum modes and no thermal expansion, times Skodje and Truhlar's tunnelling factor for a parabolic barrier. A prefactor is one saddle's rate divided by exp(−barrier/kT), so it includes the zero-point energy, which the barrier leaves out. Every method's rate has r²SCAN's prefactor, in which any other mode within 15 cm⁻¹ of zero counts as 15. The modes are the whole cell's, at the lower cutoff. Structures and charges are r²SCAN's. A metal counts as bonded to O and to H within 2.65 and 2.45 Å for In and 2.6 and 2.35 Å for Sn. A bond to O is broken or made if it passes that by 0.15 Å on both sides. Coordinates are in Å from the O, the vacant site, the H or the middle of two H.", "film's_making": "The film is modelled by 6 cubic and periodic cells of 154 atoms, with no surface and no hydrogen of their own. They're fully oxidised (In at +3, Sn at +4), so no cation dopes them, and they have no carriers. A learned potential cooled each from a melt, at 30 K/ps from 1,900 to 700 K, at no pressure. Its cations began mixed at random, and cells so small can't show whether they would separate. 1 more of this film's cells was dropped for beginning to crystallise. r²SCAN relaxed the cells to zero pressure, though a cube keeps a shear stress, mostly of 1 to 2 GPa, and aged them: it put a vacancy (neutral, and +2) or a proton at each O, or a hydride beside each metal atom, relaxed, undid that and relaxed again, and kept forms that were over 0.04 eV lower with no O–O or metal–metal bond. A wider search can still find lower ones. A sputtered or ALD film isn't made so, and its structure may differ.", "known_errors": "A random sample of defects was repeated, across some tens of amorphous oxides of In or Sn with various other cations. At the same structures, 55 r²SCAN barriers differed in VASP by 0.04 eV (root mean square; 5% of their mean). Against the RPA at the same structures, 227 barriers differed by 14% of their mean in r²SCAN, 8% in HSE06, 7% in DD-PBE0 and 18% in HISS (root mean squares). On average r²SCAN's were 7% lower, and HISS's 7% higher. The following tests are of the same methods in amorphous In–Ga–Zn oxides, and not in this film. At 34 sites r²SCAN's search was repeated with twice the effort and another seed. Of their 50 lowest barriers, 37 stayed within 0.05 eV. The rest moved by a median of 24%, and three several-fold, mostly as the defect began in another form. At the full cutoff and with opposite finite differences, 12 hops' r²SCAN prefactors moved by 0.08 of a decade (root mean square; 20%), but the harmonic approximation itself wasn't tested. Converged again in cells eight times as large, in r²SCAN at the lower cutoff, 61 barriers moved by 0.10 eV (root mean square; 12% of their mean), and most where the defect rearranges the film widely. Nine more had saddles whose filled level lay over r²SCAN's conduction edge or within 0.3 eV of it, and at least four of those ionised. Even with their electrons kept at the defect, the nine fell by 25% on average (17% in HSE06 at those structures), and two by over 75%. ", "lab_check": "Nothing that this method gives for defects in this film has been checked against measurements. Against six measured amorphous oxides with Sn or Mg, HSE06's gaps were on average 31% too narrow, and HISS's and DD-PBE0's 12 and 15% off (root mean squares). What follows is of the same method in oxides of In, Ga and Zn alone. We found no measured barrier or rate that is known to be this defect's, so these values are unchecked. Models of films' anneals and transistors' drift that were built on like calculations have missed their tests against measurements.", "cell": {"atoms": "In28 Sn28 O98", "side_Å": 12.64, "film's_density_g/cm³": 6.7}, "site": "cell 6, site 133 (InSn2), an O that was chosen at random, apart from its cell's others", "charges": [{"charge": "+2", "start": {"vacant_O_site_in_the_perfect_film,_which_isn't_the_chosen_one": {"its_metals_(and_how_many_O_each_has)": "Sn at 2.04 Å (6 O), Sn at 2.05 Å (5 O), Sn at 2.06 Å (6 O)", "Bader_charge_e": -1.31, "electron's_potential_energy_over_the_mean_at_O_eV": -0.36}}, "search": "17 relaxations at neighbouring places, 35 NEBs and 43 saddles", "hops": [{"hop": "the vacancy moves", "saddles_on_the_way": 2, "at_the_highest": "a rearrangement on the way", "film's_change": {"furthest_move": "O by 1.51 Å", "move_over_0.5_Å": "4 O and 1 Sn", "bonds_broken": "1 In–O and 3 Sn–O", "bonds_made": "1 In–O and 2 Sn–O"}, "saddle": {"its_unstable_mode_moves_most": "O", "moving_O's_metals": "Sn at 2.02 Å (5 O), In at 2.20 Å (6 O)", "atoms_within_3.5_Å_of_the_moving_O_xyz": "O 0.00 0.00 0.00; Sn 1.11 1.64 0.42; In -0.30 -2.17 0.15; Sn -0.69 1.14 -2.31; O -0.61 2.11 1.59; Sn -1.32 0.27 2.37; O 0.34 2.45 -1.23; O -1.83 -1.58 1.55; O 1.49 -2.30 -1.00; O -2.39 1.56 -1.21; O 2.93 1.58 -0.46; O -2.02 -2.41 -1.24; O 3.10 -0.59 1.44"}, "end": {"metals_about_the_emptied_site": "InSn2"}, "end_over_the_start_eV": {"r²SCAN": 0.25, "HSE06": 0.19, "DD-PBE0": 0.2, "HISS": 0.16, "HSE06, relaxed": 0.16}, "barrier_eV": {"HSE06": 0.56, "DD-PBE0": 0.57, "HISS": 0.6, "HSE06, relaxed": 0.5}, "barrier's_range_across_methods": {"eV": 0.11, "percent_of_their_mean": 19}, "notes": ["It has no rates, as the start or the saddle has another imaginary mode, or the saddle none."]}, {"hop": "the vacancy moves", "saddles_on_the_way": 1, "film's_change": {"furthest_move": "O by 1.74 Å", "move_over_0.5_Å": "4 O and 1 Sn", "bonds_broken": "1 In–O and 2 Sn–O", "bonds_made": "1 In–O and 1 Sn–O"}, "saddle": {"its_unstable_mode_moves_most": "O", "moving_O's_metals": "Sn at 1.96 Å (5 O), Sn at 2.03 Å (6 O)", "atoms_within_3.5_Å_of_the_moving_O_xyz": "O 0.00 0.00 0.00; Sn -1.30 -0.92 -1.14; Sn 1.56 0.74 1.07; O -0.11 1.38 2.28; O -0.49 -2.65 -0.48; O -2.54 -0.91 0.50; O 1.10 2.55 0.13; O 2.03 -1.10 1.64; Sn 1.09 -2.53 0.69; Sn -2.04 0.37 2.09; Sn -0.88 2.92 0.28; O 1.58 1.03 -2.42; O -0.17 -1.29 -2.87; O -2.46 1.96 0.97; O 3.16 0.90 -0.23", "imaginary_wavenumber_cm⁻¹": 138}, "end": {"metals_about_the_emptied_site": "Sn3"}, "end_over_the_start_eV": {"r²SCAN": 0.13, "HSE06": -0.06, "DD-PBE0": -0.06, "HISS": -0.26, "HSE06, relaxed": -0.05}, "barrier_eV": {"HSE06": 0.6, "DD-PBE0": 0.6, "HISS": 0.58, "HSE06, relaxed": 0.61}, "barrier's_range_across_methods": {"eV": 0.05, "percent_of_their_mean": 9}, "zero-point_change_eV": 0.01, "rates": {"100 °C": {"prefactor_THz": 14.0, "log10_of_the_rate_per_second": {"r²SCAN": 4.6, "HSE06": 5.1, "DD-PBE0": 5.1, "HISS": 5.3, "HSE06, relaxed": 4.9}, "range_in_decades": 0.7}, "250 °C": {"prefactor_THz": 16.0, "log10_of_the_rate_per_second": {"r²SCAN": 7.1, "HSE06": 7.4, "DD-PBE0": 7.4, "HISS": 7.6, "HSE06, relaxed": 7.3}, "range_in_decades": 0.5}, "400 °C": {"prefactor_THz": 17.0, "log10_of_the_rate_per_second": {"r²SCAN": 8.5, "HSE06": 8.7, "DD-PBE0": 8.7, "HISS": 8.9, "HSE06, relaxed": 8.7}, "range_in_decades": 0.4}}}, {"hop": "the vacancy moves", "saddles_on_the_way": 1, "film's_change": {"furthest_move": "O by 2.18 Å", "move_over_0.5_Å": "4 O and 1 Sn", "bonds_broken": "1 In–O and 1 Sn–O", "bonds_made": "1 In–O and 2 Sn–O"}, "saddle": {"its_unstable_mode_moves_most": "O", "moving_O's_metals": "Sn at 1.99 Å (5 O), Sn at 1.99 Å (6 O)", "atoms_within_3.5_Å_of_the_moving_O_xyz": "O 0.00 0.00 0.00; Sn 0.03 -0.10 -1.98; Sn -0.82 1.00 1.52; O 0.67 -2.02 -1.32; O 1.16 1.66 1.85; O -0.06 1.88 -2.14; O -0.74 -0.61 2.75; O -1.31 2.62 0.43; Sn 2.75 1.10 0.65; O 2.90 -0.83 0.79; Sn 2.08 -2.48 -0.01; In -0.60 -2.56 2.04; Sn 0.19 3.33 -0.71; O 2.13 2.69 -0.46", "imaginary_wavenumber_cm⁻¹": 76}, "end": {"metals_about_the_emptied_site": "Sn2"}, "end_over_the_start_eV": {"r²SCAN": 0.44, "HSE06": 0.46, "DD-PBE0": 0.47, "HISS": 0.55}, "barrier_eV": {"HSE06": 0.55, "DD-PBE0": 0.56, "HSE06, relaxed": 0.55}, "barrier's_range_across_methods": {"eV": 0.16, "percent_of_their_mean": 29}, "zero-point_change_eV": 0.02, "rates": {"100 °C": {"prefactor_THz": 1.4, "log10_of_the_rate_per_second": {"r²SCAN": 3.4, "HSE06": 4.7, "DD-PBE0": 4.6, "HISS": 5.6, "HSE06, relaxed": 4.8}, "range_in_decades": 2.2}, "250 °C": {"prefactor_THz": 1.7, "log10_of_the_rate_per_second": {"r²SCAN": 6.0, "HSE06": 6.9, "DD-PBE0": 6.9, "HISS": 7.5, "HSE06, relaxed": 7.0}, "range_in_decades": 1.6}, "400 °C": {"prefactor_THz": 1.8, "log10_of_the_rate_per_second": {"r²SCAN": 7.4, "HSE06": 8.1, "DD-PBE0": 8.1, "HISS": 8.6, "HSE06, relaxed": 8.2}, "range_in_decades": 1.2}}, "notes": ["At the end, relaxing in HSE06 led to another structure, with a move of 0.6 Å, so that has no value.", "In HISS there is little or no barrier back, so the end wouldn't last."]}]}, {"charge": "0", "start": {"vacant_O_site_in_the_perfect_film": {"its_metals_(and_how_many_O_each_has)": "Sn at 2.00 Å (6 O), Sn at 2.04 Å (5 O), In at 2.24 Å (7 O)", "Bader_charge_e": -1.29, "electron's_potential_energy_over_the_mean_at_O_eV": 0.14}, "trapped_electrons": {"of_the_highest_filled_level": "Sn with 4 O has 26% (and gains 0.98 e), Sn with 4 O has 6% (and gains 0.25 e)", "closest_of_those_metals": "Sn–Sn at 2.94 Å, against 3.13 in the perfect film"}}, "search": "12 relaxations at neighbouring places, 12 NEBs and 16 saddles", "ionising": "It can give electrons to the conduction band. In r²SCAN the lowest such way found has its top 0.15 eV over the start. That is only an upper bound, and has no rate, since the band lies well over its true edge at this k-point.", "hops": "None with a converged saddle and its electrons trapped all the way was found within about 3.5 eV, which doesn't show that there is none.", "notes": ["The search went on past any minimum in which its electrons stayed on the same two metals, or in the same lone pair of a Sn, Sb or Ge, and counted that as its own site."]}], "note_on_the_runs": "A run of rough relaxations has up to four, with the time of all and the steps of the longest.", "run_times": ["rough r²SCAN relaxations of a search, in our DFT code, 9 runs (153 atoms): 484 to 1,014 s each on 4 vCPUs (AMD EPYC, Intel Xeon).", "rough r²SCAN bands, with their saddles and descents, in our DFT code, 47 runs (153 atoms): 174 to 3,353 s each on 4 vCPUs (AMD EPYC, AMD EPYC 9755, Intel Xeon).", "r²SCAN saddle search and single point, in our DFT code, 4 runs (153 atoms): 184 to 382 s each on 8 vCPUs (AMD EPYC, Intel Xeon).", "single points in HSE06, DD-PBE0, HISS, with the search for lower states, in our DFT code, 6 runs (153 atoms): 38 to 47 s each on one H100.", "HSE06 saddle search and single point, in our DFT code, 3 runs (153 atoms): 31 to 66 s each on one H100.", "r²SCAN relaxation and single point, in our DFT code, 3 runs (153 atoms): 136 to 167 s each on 8 vCPUs (AMD EPYC).", "HSE06 relaxation and single point, in our DFT code, 3 runs (153 atoms): 21 to 40 s each on one H100.", "the whole cell's rough r²SCAN force constants, by finite differences, in our DFT code, 4 runs (153 atoms): 148 to 190 s each on one H100."]}